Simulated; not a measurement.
{"property": "migration barrier, by several methods", "host": "Si", "host_structure": "diamond-cubic", "defect": "interstitial B", "charge": 1, "unpaired_electrons": 0, "definition": "The highest point of the lowest path that was found on which the guest can travel without end in at least one direction, counted from the defect's lowest form (a form is a relaxed local minimum), at a fixed charge and spin. As for diffusion in equilibrium, the path needn't pass through that form, though a guest that starts there has to get out of it first. The guest may take a host atom's site while that atom stays beside it (within 3.3 Å for the lowest form, unless the path has a lower one, and about 4.7 Å on the way, or 0.3 Å more in the larger cell). It leaves out the energy to form the defect, and any trapping at others. That path is r²SCAN's, for travel in all three dimensions. A rough first look in r²SCAN tried the charges +3, +1 and −1, and set aside +3, for which it had no lowest form that held its carriers. This one was taken as the lowest of the rest over part of the gap. It needn't be the stable one at a given Fermi level.", "in_every_method": "The structures are r²SCAN's, in fixed supercells on the host's r²SCAN lattice, and the other methods' values are at those. A method shares the doubts of those that it builds on. There is no zero-point, thermal or spin–orbit term, and the two functionals have no added dispersion term. The values are for supercells with no spin polarisation, and a state with opposite moments on two parts of the defect can be lower. A charged cell has a uniform background, and no correction, which would nearly cancel in a barrier.", "check_against_measurements": "The measured barriers were of guests and vacancies, mostly in silicon, all under 2.1 eV, and none of a halogen. RPA+ and CCSD(T) came no nearer than r²SCAN. The search can miss a lower form or path, which no later method would mend, and a measured barrier can include trapping or be along a harder direction.", "methods": [{"method": "r²SCAN", "program": "dft", "how": "Plane-wave PAW DFT, on the host's r²SCAN lattice, with the supercell fixed and all atoms free. Forms were relaxed from many starts and joined by climbing-image elastic bands, in r²SCAN at 420 eV, in 64 sites with 2×2×2 k-points. The search then went on from its low forms and hops in 216 sites with one mean-value k-point. In all it took 90 relaxations and 79 bands in r²SCAN. r²SCAN's barrier is from single points on the deciding structures, at 520 eV with 2×2×2 k-points. Those runs were made earlier, and aren't among the times below.", "known_error": "It missed 20 measured barriers in covalent semiconductors by 0.11 eV on average (at worst 0.75 too low).", "barrier_eV": 0.74}, {"method": "HSE06", "program": "dft", "how": "r²SCAN's value, plus the change from r²SCAN to HSE06 in self-consistent single points, in 64 sites at 520 eV with 2×2×2 k-points.", "known_error": "It missed 20 measured barriers in covalent semiconductors by 0.14 eV on average (at worst 0.76 too low).", "barrier_eV": 0.74}, {"method": "RPA+ on r²SCAN's orbitals", "program": "dft", "how": "r²SCAN's value, plus the change from r²SCAN to exact exchange with random-phase correlation and a local short-range correction, evaluated once on r²SCAN's orbitals. That is for the whole cell of 64 sites at 500 eV, without the cores' correlation, at the one k-point (½, ½, 0).", "known_error": "It missed 19 measured barriers in covalent semiconductors by 0.11 eV on average (at worst 0.78 too low). Another k-point moved its change by up to 0.24 eV in a test with a small gap, and by 0.03 or less in four others.", "barrier_eV": 0.59, "each_run_with_its_scf": ["9.6 minutes on 32 vCPUs, with 13 GiB", "7.3 minutes on 32 vCPUs, with 13 GiB"]}, {"method": "RPA+ on HSE06's orbitals", "program": "dft", "how": "HSE06's value, plus the change from HSE06 to exact exchange with random-phase correlation and a local short-range correction, evaluated once on HSE06's orbitals. That is for the whole cell of 64 sites at 500 eV, without the cores' correlation, at the one k-point (½, ½, 0).", "known_error": "It missed 20 measured barriers in covalent semiconductors by 0.11 eV on average (at worst 0.77 too low). Other k-points moved its change by up to 0.05 eV in five hops in Si and Ge.", "barrier_eV": 0.63, "each_run_with_its_scf": ["7.1 minutes on 32 vCPUs, with 18 GiB", "15.1 minutes on 32 vCPUs, with 18 GiB"]}, {"method": "CCSD(T) embedded in RPA+", "program": "dft", "how": "The value in RPA+ on HSE06's orbitals, plus the change when coupled cluster with singles, doubles and perturbative triples replaces it for 52 electrons on and around 1 B and 8 Si, in the same cell and at the same k-point. It keeps about 8 to 11 virtual natural orbitals for each occupied one, with an MP2 correction for more. The rest of the crystal stays in RPA+.", "known_error": "It missed 20 measured barriers in covalent semiconductors by 0.11 eV on average (at worst 0.73 too low). A larger region or more virtual orbitals moved it by up to 0.03 eV in five simple closed-shell hops.", "barrier_eV": 0.78, "each_run_with_its_scf_and_rpa": ["53.2 minutes on 32 vCPUs, with 37 GiB", "22.1 minutes on 32 vCPUs, with 37 GiB"]}], "warnings_in_those_runs": {"correlation_precision": "With these settings, the correlated method runs partly below double precision."}, "structures": {"about": "r²SCAN's places in the smaller cell, in Å, of the atoms near the change, at the minimum and then at the saddle, where like atoms are paired by nearness. The saddle needn't lie beside the minimum, so the arrows needn't show a single hop, and an atom's periodic image may be nearer to the guest than the place that is shown. A star marks CCSD(T)'s region.", "unit_cell_ang": [[5.444, 0.0, 0.0], [0.0, 5.444, 0.0], [0.0, 0.0, 5.444]], "supercell_ang": [[0.0, -10.888, 0.0], [-10.888, 0.0, 0.0], [0.0, 0.0, -10.888]], "atoms": ["B* 0.00 0.00 0.00 → -0.42 0.42 0.42", "Si* 1.17 -1.17 -1.17 → 0.65 -0.65 -0.65", "Si* -1.21 1.21 1.21 → -1.52 1.52 1.52", "Si* 1.27 -1.28 1.34 → 1.48 -1.48 1.40", "Si* 1.28 1.34 -1.28 → 1.48 1.40 -1.48", "Si* -1.35 -1.28 -1.28 → -1.40 -1.48 -1.48", "Si* 2.74 0.00 -2.74 → 2.81 -0.02 -2.81", "Si* 2.74 -2.74 0.00 → 2.81 -2.81 -0.02", "Si* -0.01 -2.74 -2.74 → 0.01 -2.81 -2.81", "Si 1.38 -1.38 -4.13 → 1.39 -1.39 -4.11", "Si 4.13 -1.38 -1.38 → 4.11 -1.39 -1.39", "Si 1.38 -4.13 -1.38 → 1.39 -4.11 -1.39"]}, "run_times": ["r²SCAN single point, in the DFT code, 2 runs (65 atoms): 12 to 14 s each on 16 vCPUs (AMD EPYC).", "HSE06 single point, in the DFT code, 2 runs (65 atoms): 67 to 69 s each on 16 vCPUs (AMD EPYC).", "RPA+ single point, in the DFT code, 4 runs (65 atoms): 425 to 908 s each on 32 vCPUs (Intel Xeon).", "CCSD(T) within RPA+ single point, in the DFT code, 2 runs (65 atoms): 1,329 to 3,194 s each on 32 vCPUs (Intel Xeon)."]}